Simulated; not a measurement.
{"material": "amorphous As₄₀Te₄₈.₆S₁₁.₄", "family": "chalcogenide glasses", "design": {"Ge": 0, "As": 40, "Sb": 0, "Si": 0, "Ga": 0, "chalcogens": {"Te": 81, "S": 19}}, "nominal_atomic_percent": {"As": 40, "Te": 48.6, "S": 11.4}, "method": "One small cell of this glass, which a learned potential quenched from the melt. r²SCAN-D3 in the DFT code relaxed the atoms without spin, in a cell whose volume the potential had set, and HSE06 was run on the result. A gap lies between a cell's highest filled and lowest empty levels at Γ. The gap without tail states leaves about four orbitals per hundred atoms out of each band. The formation energy is from the elements' crystals, with no correction. The quench is many orders of magnitude faster than any real melt's, and the glass has no hydrogen or pores, so a deposited film may be denser or lighter. This composition may crystallise or unmix when it is really melted. In tests r²SCAN-D3 lowered the potential's resting cells by 20 to 75 meV/atom, so the potential's structures are approximate.", "check_against_measurements": "None of these values has been checked against measurements.", "atoms_in_the_cell": {"As": 32, "S": 9, "Te": 39}, "shows_crystalline_order": false, "formation_energy_ev_per_atom": 0.078, "r2scan_gap_ev": 0.555, "r2scan_gap_without_tail_states_ev": 1.112, "hse06_gap_ev": 0.847, "hse06_gap_without_tail_states_ev": 1.482, "relaxation": {"converged": true, "steps": 24, "energy_change_ev": -2.436, "largest_force_left_ev_per_angstrom": 0.055}, "structure_from_the_learned_potential": {"cubic_cell_side_angstrom": 13.597, "positions_angstrom": {"As": [[0.055, 9.614, 6.787], [11.692, 2.383, 10.303], [6.265, 6.926, 12.437], [7.905, 0.846, 10.775], [12.515, 12.427, 3.777], [10.008, 9.969, 6.147], [6.216, 0.161, 0.932], [7.682, 6.054, 7.666], [13.424, 4.92, 1.772], [2.721, 3.175, 2.905], [4.589, 0.111, 11.604], [7.163, 7.249, 1.155], [12.033, 3.244, 5.99], [8.729, 11.909, 3.244], [12.995, 1.288, 13.181], [1.632, 11.867, 9.607], [11.22, 3.009, 12.672], [10.721, 12.893, 2.121], [2.81, 9.679, 9.604], [13.173, 1.612, 7.482], [6.119, 9.436, 7.93], [10.266, 3.793, 7.648], [0.973, 3.479, 8.472], [6.866, 7.842, 6.126], [12.844, 10.134, 2.87], [3.725, 9.629, 7.305], [4.467, 13.289, 3.756], [11.049, 11.116, 12.831], [5.136, 3.957, 2.611], [3.349, 7.167, 7.234], [6.695, 4.025, 6.164], [4.004, 6.223, 13.271]], "S": [[4.957, 6.713, 5.662], [11.708, 8.512, 6.591], [13.202, 4.106, 10.181], [12.993, 0.643, 10.988], [1.748, 5.211, 2.975], [4.129, 13.005, 1.539], [9.778, 5.829, 6.748], [5.279, 12.768, 9.693], [9.507, 0.129, 9.362]], "Te": [[9.221, 1.344, 13.053], [9.369, 5.235, 3.648], [3.074, 2.845, 5.546], [13.017, 2.242, 2.899], [9.622, 9.415, 3.58], [13.377, 11.048, 0.429], [1.644, 2.749, 13.264], [2.426, 12.279, 12.097], [7.234, 3.381, 10.155], [0.007, 5.2, 6.682], [5.697, 9.465, 12.107], [11.758, 10.627, 10.344], [0.477, 7.302, 0.413], [8.574, 2.245, 6.359], [3.184, 8.916, 13.169], [7.577, 11.46, 0.908], [9.475, 5.518, 11.011], [8.682, 7.811, 9.684], [8.557, 5.027, 1.012], [10.038, 8.761, 13.569], [11.83, 6.995, 12.338], [6.84, 11.576, 6.547], [11.867, 6.416, 3.344], [3.379, 13.182, 8.113], [6.799, 1.005, 3.414], [5.165, 3.542, 0.066], [10.279, 1.77, 2.884], [1.892, 10.187, 3.332], [2.639, 5.731, 10.786], [0.706, 8.236, 8.985], [4.869, 6.528, 9.441], [1.344, 8.06, 5.021], [9.191, 11.228, 9.496], [1.355, 0.654, 5.735], [11.191, 12.375, 6.058], [5.359, 10.853, 4.31], [3.015, 2.15, 10.833], [4.858, 6.655, 2.402], [5.268, 2.941, 8.106]]}}, "structure_relaxed_by_dft": {"cubic_cell_side_angstrom": 13.597, "positions_angstrom": {"As": [[13.594, 9.401, 6.578], [11.811, 2.925, 10.382], [6.283, 6.79, 12.506], [7.916, 1.266, 11.101], [12.611, 12.375, 3.815], [9.97, 10.12, 6.206], [5.49, 13.584, 1.008], [7.635, 5.625, 7.62], [13.479, 4.731, 1.902], [3.037, 3.295, 2.987], [3.844, 13.081, 11.572], [7.356, 7.406, 1.053], [12.333, 3.485, 5.824], [8.688, 12.324, 3.279], [13.088, 1.087, 12.866], [1.494, 11.891, 8.628], [11.603, 3.123, 12.846], [10.822, 13.134, 2.277], [2.805, 9.916, 9.26], [13.278, 1.974, 7.624], [6.115, 9.108, 7.827], [10.233, 3.372, 7.214], [1.121, 3.817, 8.562], [6.721, 7.407, 6.1], [12.758, 10.073, 2.862], [3.769, 9.285, 7.057], [3.894, 12.347, 3.764], [10.998, 11.45, 13.029], [5.486, 3.99, 2.779], [3.218, 6.941, 7.505], [6.648, 3.671, 6.107], [4.193, 6.185, 0.13]], "S": [[4.746, 6.241, 5.984], [11.535, 8.48, 6.539], [0.038, 4.294, 10.494], [12.944, 0.963, 10.609], [2.009, 5.287, 2.601], [3.714, 12.209, 1.504], [9.752, 5.553, 6.877], [4.917, 12.26, 9.809], [9.059, 0.477, 9.32]], "Te": [[9.488, 1.578, 13.161], [9.473, 5.466, 3.609], [3.113, 3.1, 5.638], [0.072, 2.039, 2.615], [9.475, 9.818, 3.586], [13.407, 11.265, 0.6], [1.904, 2.182, 13.309], [1.381, 12.076, 11.241], [7.418, 3.727, 10.258], [13.352, 5.553, 7.078], [5.637, 9.291, 11.925], [11.465, 11.074, 10.422], [0.349, 7.315, 0.297], [8.632, 2.056, 5.537], [3.162, 8.936, 13.048], [7.618, 11.969, 0.895], [9.807, 5.558, 10.873], [8.411, 7.622, 9.78], [8.999, 5.39, 0.912], [10.109, 8.994, 13.587], [11.941, 7.585, 12.08], [6.733, 11.217, 6.356], [12.121, 6.325, 3.692], [3.533, 13.37, 7.912], [5.663, 0.835, 3.491], [5.363, 3.677, 0.171], [10.888, 2.029, 3.19], [1.81, 9.827, 3.288], [2.557, 6.445, 11.492], [0.586, 8.478, 9.0], [4.658, 6.454, 9.695], [1.269, 7.65, 5.006], [8.873, 11.717, 9.856], [1.459, 0.921, 5.997], [11.405, 12.316, 6.173], [5.697, 10.413, 3.942], [3.147, 1.961, 10.873], [5.505, 6.714, 2.832], [5.709, 2.598, 8.239]]}}, "run_times": ["a learned potential's quench at 0.5 K/ps in LAMMPS, 4 melts to a run, 4 runs (399 to 401 atoms): 6,819 to 6,935 s each on 4 vCPUs (AMD EPYC).", "a learned potential's quench of 6 small cells in LAMMPS (80 atoms): 218 s on 4 vCPUs (AMD EPYC).", "r²SCAN-D3 relaxation, 6 runs (79 to 80 atoms): 253 to 801 s each on 16 vCPUs (Intel Xeon).", "r²SCAN-D3 single point, 6 runs (79 to 80 atoms): 22 to 59 s each on 16 vCPUs (Intel Xeon).", "HSE06 single point, 6 runs (79 to 80 atoms): 197 to 455 s each on 16 vCPUs (AMD EPYC, Intel Xeon)."]}